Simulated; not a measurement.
{"material": "P6₃mc GaN(10-10) on P4₂/mnm SnO₂(110)", "family": "junctions of semiconductors and insulators", "design": {"substrate": "SnO2", "film": "GaN", "fit": 1}, "method": "One abrupt interface between two stoichiometric slabs in vacuum, at 0 K, with the film strained to the substrate. Indices are on the axes of each space group's standard setting. Each crystal was relaxed beforehand in r²SCAN+rVV10 in VASP. The learned potential PET-MAD ranked its faces and endings, and with D3 chose the arrangement, and but for magnetic metals and some other magnets set the film's thinning and inner displacements and each slab's far face, which DFT holds as they are. r²SCAN+rVV10 in our DFT code (PAW, 480 eV, dipole correction) relaxed up to 6 Å on each side of the interface, and the same atoms of each slab alone, for up to three pairs of endings. The values are those of the pair with the highest work of separation less the cost of its two cuts, which is the potential's less what the bare slabs gain in DFT. Band edges are those of the unstrained bulk crystals in HSE06, plus any spin–orbit shift from r²SCAN in VASP, lined up by the atoms' potentials in each slab's middle, and followed to the interface along any field there.", "check_against_measurements": {"summary": "The valence offsets were compared with published measurements on 103 pairs, whatever face was measured, and the conduction offsets on 40, many of them derived from measured gaps. They were 0.91 and 0.93 eV off (root mean square). Half of the valence offsets were within 0.38 eV, but 19 missed by over 1 eV, and the worst by 3.9 eV. Sorted afterwards, those with a face that is said to be made neutral by a partly filled plane, or with a warning of a field, did no better than predicting no change, and those with a gap of over 6 eV were about 1.2 eV off. The work and the dipole are unchecked. About a fifth of the library was added after this comparison: most of its magnets, ordered alloys and semimetals, every crystal of over 24 atoms, and those with Pr, Nd or a noble gas.", "properties": {"valence offset": {"bar": "missed, with a mean error in a change of 0.92 eV, against a bar of 0.35 and 1.76 for predicting no change", "least_change_taken_as_resolved": "0.95 eV"}, "conduction offset": {"bar": "missed, with a mean error in a change of 0.70 eV, against a bar of 0.35 and 1.42 for predicting no change", "least_change_taken_as_resolved": "0.95 eV"}}}, "warnings": ["Nothing tests how far the two crystals would react in time, or whether this interface could be grown. Other faces, endings or oxygen contents can give very different values."], "substrate": {"formula": "SnO2", "space_group": "P4_2/mnm", "lattice_lengths_A": [4.752, 4.752, 3.205], "face": "(110)", "cells_in_the_ending": 1, "outer_planes_before_relaxing": "O, Sn₂O₂ at 1.3 Å, O at 2.6 Å", "on_the_relaxed_bare_face": "each element's outermost atom lies at a depth of 0.0 Å for O and 1.2 Å for Sn", "hse06_gap_eV": 2.85, "r2scan_rvv10_gap_without_spin_orbit_coupling_eV": 1.75, "spin_orbit_coupling_included": true, "bare_ionisation_energy_eV": 9.12, "bare_electron_affinity_eV": 6.27}, "film": {"formula": "GaN", "space_group": "P6_3mc", "lattice_lengths_A": [3.182, 3.182, 5.183], "face": "(10-10)", "cells_in_the_ending": 1, "outer_planes_before_relaxing": "GaN, GaN at 0.9 Å, GaN at 2.8 Å", "on_the_relaxed_bare_face": "each element's outermost atom lies at a depth of 0.0 Å for N and 0.2 Å for Ga", "note": "The lattice lengths are the unstrained crystal's, and the bare levels the strained film's.", "hse06_gap_eV": 3.2, "r2scan_rvv10_gap_without_spin_orbit_coupling_eV": 2.32, "spin_orbit_coupling_included": true, "bare_ionisation_energy_eV": 6.51, "bare_electron_affinity_eV": 3.31}, "fit": "4 cells of GaN(10-10) on 3 of SnO₂(110), with [1-210] along [001], in 64.6 Å² and 220 atoms; the film is strained by +0.7% and −2.8% in the plane and +0.6% along its normal", "values": {"valence_offset_eV": 1.62, "conduction_offset_eV": 1.97, "work_of_separation_J_per_m2": 1.46, "shortest_distance_across_A": 1.84, "interface_dipole_eV": -0.99, "alignment": "staggered (type II), with the lower conduction edge in SnO₂ and the higher valence edge in GaN"}, "standard_errors": {}, "definitions": {"valence_offset_eV": "The film's valence edge less the substrate's.", "conduction_offset_eV": "The film's conduction edge less the substrate's.", "work_of_separation_J_per_m2": "The energy to part the interface into two relaxed slabs, with the film still strained.", "shortest_distance_across_A": "The shortest distance between an atom of the substrate and one of the film.", "interface_dipole_eV": "How far joining raises the film's levels against the substrate's, from where a common vacuum level puts them."}, "search": ["the learned potential PET-MAD, with D3's dispersion, relaxed 32 placings, and has a work of separation of 1.41 J/m² for this one", "SnO₂ ends, before relaxing and in one cell of its face, in O, Sn₂O₂ at 1.3 Å, O at 2.6 Å", "GaN ends, before relaxing and in one cell of its face, in GaN, GaN at 0.9 Å, GaN at 2.8 Å"], "other_endings": [], "bonding": "shortest distance across 1.84 Å (Ga–O, the film's atom first); contacts within 1.17 times their covalent radii and 0.7 Å of both atoms' shortest: Ga–O 4.6 per nm² at 1.84–1.96 Å, N–Sn 3.1 per nm² at 2.28–2.39 Å", "structure": {"cell_A": [[3.205, 0.0, 0.0], [0.0, 20.161, 0.0], [0.0, 0.0, 51.84]], "symbols": "O Sn Sn O O O O Sn Sn O O O O Sn Sn O O O O Sn Sn O O O O Sn Sn O O O O Sn Sn O O O O Sn Sn O O O O Sn Sn O O O O Sn Sn O O O O Sn Sn O O O O Sn Sn O O O O Sn Sn O O O O Sn Sn O O O O Sn Sn O O O O Sn Sn O O O O Sn Sn O O O O Sn Sn O O O O Sn Sn O O O Ga N Ga N Ga N Ga N Ga N Ga N Ga N Ga N Ga N Ga N Ga N Ga N Ga N Ga N Ga N Ga N Ga N Ga N Ga N Ga N Ga N Ga N Ga N Ga N Ga N Ga N Ga N Ga N Ga N Ga N Ga N Ga N Ga N Ga N Ga N Ga N Ga N Ga N Ga N Ga N Ga N Ga N Ga N Ga N Ga N Ga N Ga N Ga N Ga N Ga N Ga N Ga N Ga N Ga N Ga N Ga N", "substrate_atoms": 108, "positions_from_the_learned_potential_A": [[3.2, 6.72, 6.69], [3.2, 3.36, 8.13], [1.6, 6.72, 7.86], [1.6, 2.11, 7.87], [1.6, 4.6, 7.87], [0.0, 6.72, 9.31], [3.2, 3.36, 10.12], [3.2, 20.16, 11.35], [1.6, 3.36, 11.44], [1.6, 5.4, 11.4], [1.6, 1.31, 11.4], [0.0, 3.36, 12.7], [0.0, 0.0, 13.45], [0.0, 3.36, 14.75], [1.6, 0.0, 14.75], [1.6, 2.05, 14.75], [1.6, 4.67, 14.75], [0.0, 0.0, 16.06], [0.0, 3.36, 16.81], [0.0, 0.0, 18.11], [1.6, 3.36, 18.11], [1.6, 5.41, 18.11], [1.6, 1.31, 18.11], [0.0, 3.36, 19.42], [0.0, 0.0, 20.17], [3.2, 3.36, 21.48], [1.6, 20.16, 21.43], [1.6, 2.04, 21.5], [1.6, 4.65, 21.54], [3.2, 0.0, 22.78], [3.2, 3.29, 23.58], [0.0, 0.01, 24.77], [1.6, 3.53, 24.87], [1.6, 5.59, 24.88], [1.6, 1.33, 25.06], [3.2, 3.96, 26.1], [3.2, 13.44, 6.69], [3.2, 10.08, 8.13], [1.6, 13.44, 7.86], [1.6, 8.83, 7.87], [1.6, 11.32, 7.87], [0.0, 13.44, 9.31], [3.2, 10.08, 10.12], [3.2, 6.72, 11.35], [1.6, 10.08, 11.44], [1.6, 12.12, 11.4], [1.6, 8.03, 11.4], [0.0, 10.08, 12.7], [0.0, 6.72, 13.45], [0.0, 10.08, 14.75], [1.6, 6.72, 14.75], [1.6, 8.77, 14.75], [1.6, 11.39, 14.75], [0.0, 6.72, 16.06], [0.0, 10.08, 16.81], [0.0, 6.72, 18.11], [1.6, 10.08, 18.11], [1.6, 12.13, 18.11], [1.6, 8.03, 18.11], [0.0, 10.08, 19.42], [0.0, 6.72, 20.17], [3.2, 10.08, 21.41], [1.6, 6.73, 21.5], [1.6, 8.78, 21.46], [1.6, 11.38, 21.44], [0.0, 6.73, 22.8], [0.0, 10.13, 23.41], [3.2, 6.87, 24.91], [1.6, 10.07, 24.65], [1.6, 12.05, 24.85], [1.6, 8.09, 24.7], [0.0, 9.96, 25.94], [3.2, 0.0, 6.69], [3.2, 16.8, 8.13], [1.6, 20.16, 7.86], [1.6, 15.55, 7.87], [1.6, 18.04, 7.87], [0.0, 20.16, 9.31], [3.2, 16.8, 10.12], [3.2, 13.44, 11.35], [1.6, 16.8, 11.44], [1.6, 18.84, 11.4], [1.6, 14.75, 11.4], [0.0, 16.8, 12.7], [0.0, 13.44, 13.45], [0.0, 16.8, 14.75], [1.6, 13.44, 14.75], [1.6, 15.49, 14.75], [1.6, 18.11, 14.75], [0.0, 13.44, 16.06], [0.0, 16.8, 16.81], [0.0, 13.44, 18.11], [1.6, 16.8, 18.11], [1.6, 18.85, 18.11], [1.6, 14.75, 18.11], [0.0, 16.8, 19.42], [0.0, 13.44, 20.17], [3.2, 16.79, 21.43], [1.6, 13.42, 21.51], [1.6, 15.5, 21.53], [1.6, 18.12, 21.47], [0.0, 13.42, 22.84], [0.0, 16.89, 23.48], [0.0, 13.3, 24.98], [1.6, 16.67, 24.75], [1.6, 18.85, 25.01], [1.6, 14.57, 24.93], [3.2, 16.3, 25.92], [1.6, 8.17, 44.88], [1.6, 9.96, 45.15], [0.0, 10.52, 44.31], [0.0, 12.44, 44.23], [3.2, 8.03, 42.34], [0.0, 9.95, 42.39], [1.6, 10.53, 41.47], [1.6, 12.46, 41.46], [1.6, 8.02, 39.62], [1.6, 9.95, 39.62], [3.2, 10.54, 38.69], [3.2, 12.47, 38.69], [3.2, 8.02, 36.84], [3.2, 9.95, 36.84], [1.6, 10.54, 35.92], [1.6, 12.47, 35.92], [1.6, 8.02, 34.07], [1.6, 9.95, 34.07], [3.2, 10.54, 33.15], [3.2, 12.47, 33.15], [3.2, 8.0, 31.19], [3.2, 9.95, 31.27], [1.6, 10.5, 30.29], [1.6, 12.46, 30.22], [1.6, 7.91, 28.15], [1.6, 9.92, 28.42], [0.0, 10.71, 27.61], [0.0, 12.66, 27.34], [1.6, 3.13, 44.88], [1.6, 4.92, 45.15], [0.0, 5.48, 44.31], [0.0, 7.4, 44.23], [3.2, 2.99, 42.34], [0.0, 4.91, 42.39], [1.6, 5.49, 41.47], [1.6, 7.42, 41.46], [1.6, 2.98, 39.62], [1.6, 4.91, 39.62], [3.2, 5.5, 38.69], [3.2, 7.43, 38.69], [3.2, 2.98, 36.84], [3.2, 4.91, 36.84], [1.6, 5.5, 35.92], [1.6, 7.43, 35.92], [1.6, 2.98, 34.07], [1.6, 4.91, 34.07], [3.2, 5.5, 33.15], [3.2, 7.43, 33.15], [3.2, 3.05, 31.34], [3.2, 4.97, 31.29], [1.6, 5.51, 30.32], [1.6, 7.44, 30.17], [1.6, 2.83, 28.59], [1.6, 4.76, 28.53], [0.0, 5.22, 27.59], [0.0, 7.13, 27.22], [1.6, 18.25, 44.88], [1.6, 20.04, 45.15], [0.0, 0.44, 44.31], [0.0, 2.36, 44.23], [3.2, 18.11, 42.34], [0.0, 20.03, 42.39], [1.6, 0.45, 41.47], [1.6, 2.38, 41.46], [1.6, 18.1, 39.62], [1.6, 20.03, 39.62], [3.2, 0.46, 38.69], [3.2, 2.39, 38.69], [3.2, 18.1, 36.84], [3.2, 20.03, 36.84], [1.6, 0.46, 35.92], [1.6, 2.39, 35.92], [1.6, 18.1, 34.07], [1.6, 20.03, 34.07], [3.2, 0.46, 33.15], [3.2, 2.39, 33.15], [3.2, 18.09, 31.36], [3.2, 20.01, 31.36], [1.6, 0.54, 30.57], [1.6, 2.43, 30.51], [1.6, 18.15, 28.8], [1.6, 20.02, 28.8], [3.2, 0.36, 28.04], [3.2, 2.15, 27.91], [1.6, 13.21, 44.88], [1.6, 15.0, 45.15], [0.0, 15.56, 44.31], [0.0, 17.48, 44.23], [3.2, 13.07, 42.34], [0.0, 14.99, 42.39], [1.6, 15.57, 41.47], [1.6, 17.5, 41.46], [1.6, 13.06, 39.62], [1.6, 14.99, 39.62], [3.2, 15.58, 38.69], [3.2, 17.51, 38.69], [3.2, 13.06, 36.84], [3.2, 14.99, 36.84], [1.6, 15.58, 35.92], [1.6, 17.51, 35.92], [1.6, 13.06, 34.07], [1.6, 14.99, 34.07], [3.2, 15.58, 33.15], [3.2, 17.51, 33.15], [3.2, 13.0, 31.22], [3.2, 14.93, 31.31], [1.6, 15.55, 30.41], [1.6, 17.45, 30.58], [1.6, 13.2, 28.31], [1.6, 15.12, 28.49], [0.0, 15.94, 27.76], [3.2, 17.8, 27.99]], "relaxed_positions_A": [[3.2, 6.72, 6.69], [3.2, 3.36, 8.13], [1.6, 6.72, 7.86], [1.6, 2.11, 7.87], [1.6, 4.6, 7.87], [0.0, 6.72, 9.31], [3.2, 3.36, 10.12], [3.2, 20.16, 11.35], [1.6, 3.36, 11.44], [1.6, 5.4, 11.4], [1.6, 1.31, 11.4], [0.0, 3.36, 12.7], [0.0, 0.0, 13.45], [0.0, 3.36, 14.75], [1.6, 0.0, 14.75], [1.6, 2.05, 14.75], [1.6, 4.67, 14.75], [0.0, 0.0, 16.06], [0.0, 3.36, 16.81], [0.0, 0.0, 18.11], [1.6, 3.36, 18.11], [1.6, 5.41, 18.11], [1.6, 1.31, 18.11], [0.0, 3.36, 19.42], [0.0, 0.0, 20.17], [3.2, 3.36, 21.48], [1.6, 20.16, 21.46], [1.6, 2.04, 21.49], [1.6, 4.65, 21.5], [3.2, 0.0, 22.8], [3.2, 3.33, 23.56], [0.0, -0.0, 24.83], [1.6, 3.51, 24.87], [1.6, 5.58, 24.89], [1.6, 1.35, 25.02], [3.2, 3.92, 26.11], [3.2, 13.44, 6.69], [3.2, 10.08, 8.13], [1.6, 13.44, 7.86], [1.6, 8.83, 7.87], [1.6, 11.32, 7.87], [0.0, 13.44, 9.31], [3.2, 10.08, 10.12], [3.2, 6.72, 11.35], [1.6, 10.08, 11.44], [1.6, 12.12, 11.4], [1.6, 8.03, 11.4], [0.0, 10.08, 12.7], [0.0, 6.72, 13.45], [0.0, 10.08, 14.75], [1.6, 6.72, 14.75], [1.6, 8.77, 14.75], [1.6, 11.39, 14.75], [0.0, 6.72, 16.06], [0.0, 10.08, 16.81], [0.0, 6.72, 18.11], [1.6, 10.08, 18.11], [1.6, 12.13, 18.11], [1.6, 8.03, 18.11], [0.0, 10.08, 19.42], [0.0, 6.72, 20.17], [3.2, 10.08, 21.41], [1.6, 6.73, 21.51], [1.6, 8.78, 21.44], [1.6, 11.38, 21.42], [0.0, 6.71, 22.81], [-0.0, 10.12, 23.4], [3.2, 6.87, 24.93], [1.6, 10.06, 24.65], [1.6, 12.04, 24.83], [1.6, 8.08, 24.67], [-0.0, 9.95, 25.92], [3.2, 0.0, 6.69], [3.2, 16.8, 8.13], [1.6, 20.16, 7.86], [1.6, 15.55, 7.87], [1.6, 18.04, 7.87], [0.0, 20.16, 9.31], [3.2, 16.8, 10.12], [3.2, 13.44, 11.35], [1.6, 16.8, 11.44], [1.6, 18.84, 11.4], [1.6, 14.75, 11.4], [0.0, 16.8, 12.7], [0.0, 13.44, 13.45], [0.0, 16.8, 14.75], [1.6, 13.44, 14.75], [1.6, 15.49, 14.75], [1.6, 18.11, 14.75], [0.0, 13.44, 16.06], [0.0, 16.8, 16.81], [0.0, 13.44, 18.11], [1.6, 16.8, 18.11], [1.6, 18.85, 18.11], [1.6, 14.75, 18.11], [0.0, 16.8, 19.42], [0.0, 13.44, 20.17], [3.2, 16.79, 21.44], [1.6, 13.42, 21.52], [1.6, 15.5, 21.49], [1.6, 18.12, 21.46], [-0.0, 13.42, 22.85], [-0.0, 16.83, 23.47], [-0.0, 13.29, 25.01], [1.6, 16.66, 24.75], [1.6, 18.81, 24.97], [1.6, 14.56, 24.93], [3.2, 16.3, 25.92], [1.6, 8.18, 44.85], [1.6, 9.97, 45.12], [0.0, 10.53, 44.29], [0.0, 12.45, 44.2], [3.21, 8.04, 42.31], [0.0, 9.96, 42.36], [1.6, 10.53, 41.45], [1.6, 12.47, 41.44], [1.6, 8.02, 39.59], [1.6, 9.96, 39.59], [3.2, 10.54, 38.67], [3.2, 12.48, 38.66], [3.2, 8.02, 36.82], [3.2, 9.96, 36.82], [1.6, 10.54, 35.89], [1.6, 12.48, 35.89], [1.6, 8.02, 34.04], [1.6, 9.96, 34.04], [3.2, 10.54, 33.12], [3.2, 12.48, 33.12], [3.2, 8.01, 31.17], [3.2, 9.95, 31.24], [1.6, 10.5, 30.27], [1.6, 12.46, 30.2], [1.6, 7.91, 28.14], [1.6, 9.92, 28.4], [-0.0, 10.7, 27.6], [-0.0, 12.65, 27.31], [1.6, 3.14, 44.85], [1.6, 4.93, 45.12], [0.0, 5.49, 44.29], [0.0, 7.41, 44.2], [3.21, 3.0, 42.31], [0.0, 4.92, 42.36], [1.6, 5.49, 41.45], [1.6, 7.43, 41.44], [1.6, 2.98, 39.59], [1.6, 4.92, 39.59], [3.2, 5.5, 38.67], [3.2, 7.44, 38.66], [3.2, 2.98, 36.82], [3.2, 4.92, 36.82], [1.6, 5.5, 35.89], [1.6, 7.44, 35.89], [1.6, 2.98, 34.04], [1.6, 4.92, 34.04], [3.2, 5.5, 33.12], [3.2, 7.44, 33.12], [3.2, 3.05, 31.32], [3.2, 4.97, 31.26], [1.6, 5.53, 30.31], [1.6, 7.46, 30.15], [1.6, 2.88, 28.59], [1.6, 4.8, 28.52], [-0.0, 5.23, 27.58], [-0.0, 7.14, 27.2], [1.6, 18.26, 44.85], [1.6, 20.05, 45.12], [0.0, 0.45, 44.29], [0.0, 2.37, 44.2], [3.21, 18.12, 42.31], [0.0, 20.04, 42.36], [1.6, 0.45, 41.45], [1.6, 2.39, 41.44], [1.6, 18.1, 39.59], [1.6, 20.04, 39.59], [3.2, 0.46, 38.67], [3.2, 2.4, 38.66], [3.2, 18.1, 36.82], [3.2, 20.04, 36.82], [1.6, 0.46, 35.89], [1.6, 2.4, 35.89], [1.6, 18.1, 34.04], [1.6, 20.04, 34.04], [3.2, 0.46, 33.12], [3.2, 2.4, 33.12], [3.2, 18.11, 31.33], [3.2, 20.03, 31.32], [1.6, 0.54, 30.5], [1.6, 2.43, 30.49], [1.6, 18.17, 28.75], [1.6, 20.05, 28.71], [3.2, 0.39, 27.9], [3.2, 2.19, 27.96], [1.6, 13.22, 44.85], [1.6, 15.01, 45.12], [0.0, 15.57, 44.29], [0.0, 17.49, 44.2], [3.21, 13.08, 42.31], [0.0, 15.0, 42.36], [1.6, 15.57, 41.45], [1.6, 17.51, 41.44], [1.6, 13.06, 39.59], [1.6, 15.0, 39.59], [3.2, 15.58, 38.67], [3.2, 17.52, 38.66], [3.2, 13.06, 36.82], [3.2, 15.0, 36.82], [1.6, 15.58, 35.89], [1.6, 17.52, 35.89], [1.6, 13.06, 34.04], [1.6, 15.0, 34.04], [3.2, 15.58, 33.12], [3.2, 17.52, 33.12], [3.2, 13.01, 31.21], [3.2, 14.94, 31.27], [1.6, 15.56, 30.39], [1.6, 17.47, 30.54], [1.6, 13.18, 28.31], [1.6, 15.09, 28.47], [-0.0, 15.9, 27.76], [3.2, 17.75, 27.99]], "largest_force_eV_per_A": 0.051}, "run_times": ["structure search with the learned potential PET-MAD and D3 (220 atoms): 357 s on 16 vCPUs (Intel Xeon).", "r²SCAN+rVV10 potentials and edges of a bulk crystal in our DFT code, 2 runs (4 to 6 atoms): 6 s each on 16 vCPUs (Intel Xeon).", "HSE06 band edges of a bulk crystal in our DFT code, 2 runs (4 to 6 atoms): 5 to 9 s each on 16 vCPUs (AMD EPYC, Intel Xeon).", "r²SCAN+rVV10 relaxation of a slab in our DFT code, 3 runs (108 to 220 atoms): 100 to 2,203 s each on 16 vCPUs (AMD EPYC).", "r²SCAN+rVV10 single point of a slab in our DFT code (220 atoms): 241 s on 60 vCPUs (AMD EPYC).", "r²SCAN+rVV10 single point of a slab in our DFT code, 2 runs (108 to 112 atoms): 73 to 92 s each on 16 vCPUs (AMD EPYC)."]}